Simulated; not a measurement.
{"property": "how strain changes a point defect's energies", "host": "wurtzite GaN", "formula": "GaN", "defect": "Ag on a site of Ga", "symbol": "Ag_Ga", "method": "Plane-wave PAW DFT, in a supercell of 300 sites with one k-point at Γ, Gaussian smearing of 0.01 eV and no symmetry, at 0 K and without vibrations, dispersion or spin–orbit coupling. Each charge starts from its own lowest site, structure and spin, which a search of many sites, rebonded shapes and random moves had found in r²SCAN and HSE06, without strain. HSE06 relaxed the atoms to 0.005 eV/Å without strain, and to 0.01 at each strain of the series. DD-r²SCAN, r²SCAN and HSEsol each moved the atoms again, without strain. Each method has its own lattice and elastic constants, and its cutoff's middle is 510 eV in HSE06, 570 eV in DD-r²SCAN, 570 eV in r²SCAN and 570 eV in HSEsol. DD-r²SCAN is a dielectric-dependent global hybrid on r²SCAN, whose 18.4% of exact exchange is the inverse of r²SCAN's optical permittivity. G₀W₀ gives only the slope of the host's gap, on r²SCAN's orbitals and lattice and among 6×6×2 k-points, and warned that its gap or screening isn't converged. Each relaxed cell was searched for lower electronic states, with an open shell's net spin held. A strained one starts from the unstrained structure and magnetic order, so another form may come lower under strain. Dipoles come from the stress less the perfect supercell's, averaged over the defect's own symmetry. Charged formation energies have Kumagai and Oba's correction, with r²SCAN's static permittivity and its slope in the strain. Their dipoles take the band edge's own slope, in place of the program's estimated offset.", "known_error": "Against measurements, and as a share of their mean size, HSE06 missed the volumes of 12 dopants in Si, Ge, GaAs and diamond by 20% on average, the pressure shifts of 16 levels in Si, Ge, GaAs and InP by 19%, and the traceless dipoles of 6 defects in Si and diamond by 26%, with every clear sign right. Most of those levels' shifts are largely the band's own. No other host was checked, and so no oxide or nitride.", "definitions": "Strain and stress are positive in tension. The conventional cell's a lies along x and its b in the plane of x and y, and tensors are listed as xx, yy, zz, yz, xz and xy. The elastic dipole is minus the formation energy's slope in the strain, with the atoms' chemical potentials fixed. The relaxation volume is that energy's slope in the pressure, where 1 Å³ is 6.24 meV/GPa. It's the crystal's change of volume at a fixed number of sites. An atom's listed neighbours are only its nearest, and may leave out bonds that are over about a tenth longer. A charged defect's values depend on where its electrons go, and have the Fermi level tied to the valence band's top unless they name the conduction band. Where a strain splits either edge, dipoles and slopes take its mean, while the series takes the highest valence state and the lowest conduction one. Under biaxial strain the crystal is a film on the named plane with a free face, and under uniaxial stress a bar along the named direction with free sides, both by linear elasticity. Slopes are for the printed orientation under each equivalent plane or direction. The series takes at each sign the one that lowers the energy most, as if the defect could turn. Each charge is oriented and turned by itself, so the difference of two charges' printed slopes needn't be a level's. The values hold only for the printed form and its copies under the host's symmetry. Any form on an unlike site or along an unlike bond (basal instead of along c, or the reverse) wasn't strained, though it can lie close in energy and have slopes of the other sign.", "notes": ["By the search it can also take the charge +1, at which it wasn't strained.", "In r²SCAN the dipole of the charge 0 has other axes than in HSE06, so that state has turned or taken another distortion.", "At a biaxial strain of -2% in HSE06, the charge 0 may have changed its form, as its spin moved.", "At a biaxial strain of -1% in HSE06, the charge 0 may have changed its form, as its spin moved and its energy is 46 meV lower than the stresses account for.", "r²SCAN has no value for the charge -1, since its spin was shared out differently.", "At a biaxial strain of -2% in HSE06, the charge -1 may have changed its form, as its spin moved and its energy is 134 meV lower than the stresses account for.", "At a uniaxial strain of -1% in HSE06, the charge -1 may have changed its form, as its spin moved.", "At some strains the program doubted the state or energy of the charge -1 (changed_orbitals)."], "host_crystal": {"space_group": "P6_3mc", "a_b_c_Å": {"HSE06": [3.185, 3.185, 5.178], "DD-r²SCAN": [3.171, 3.171, 5.157], "r²SCAN": [3.184, 3.184, 5.184], "HSEsol": [3.162, 3.162, 5.143]}, "volume_per_atom_Å3": {"HSE06": 11.37, "DD-r²SCAN": 11.23, "r²SCAN": 11.38, "HSEsol": 11.13}, "bulk_modulus_GPa": {"HSE06": 199, "DD-r²SCAN": 209, "r²SCAN": 196, "HSEsol": 210}, "elastic_constants_in_HSE06_GPa": {"C11": 368, "C12": 134, "C13": 96, "C33": 402, "C44": 101, "C66": 117}, "band_gap_eV": {"HSE06": 3.22, "DD-r²SCAN": 3.81, "r²SCAN": 2.37, "HSEsol": 3.33}, "gap_under_pressure_meV_per_GPa": {"HSE06": 38.6, "DD-r²SCAN": 37.6, "r²SCAN": 35.7, "HSEsol": 36.7, "G₀W₀": 46.2}, "dipole_to_add_per_unit_charge_for_the_conduction_band_in_HSE06_eV": [5.9, 5.9, 11.2, 0.0, 0.0, 0.0]}, "states": [{"charge": 0, "net_spin_μB": 2, "structure_in_HSE06": {"point_group_within_0.04_Å": "m", "in_words": "One Ag has 4 N at 2.15 to 2.16 Å, and lies on a site of Ga, which in the perfect crystal has 4 neighbours at a mean 1.95 Å. The largest moments, in μB, are 0.48 on Ag, 0.38 on N, 0.38 on N and 0.35 on N.", "nearest_atoms_Å": ["Ag 0.00 0.00 0.00", "N -0.09 0.05 2.15", "N 1.76 -1.01 -0.72", "N -0.08 2.05 -0.67", "N -1.82 -0.96 -0.67"]}, "Bader_charges_and_volumes_in_HSE06": "Ag +0.69 e and 16.0 Å³; the perfect host's Ga +1.69 e and 9.1 Å³; the perfect host's N -1.69 e and 13.7 Å³", "elastic_dipole_eV": {"HSE06": [10.7, 8.6, 8.2, 0.8, -1.3, -1.8], "DD-r²SCAN": [11.2, 9.1, 8.7, 0.8, -1.4, -1.8], "r²SCAN": [7.0, 7.0, 12.6, 1.0, -1.7, -0.1], "HSEsol": [10.4, 8.4, 8.1, 0.8, -1.4, -1.7]}, "relaxation_volume_Å3": {"HSE06": 7.4, "DD-r²SCAN": 7.4, "r²SCAN": 7.2, "HSEsol": 6.8}, "slopes_of_the_formation_energy": {"meV_per_%_of_biaxial_strain": {"(0 0 1)": {"HSE06": -154, "DD-r²SCAN": -161, "r²SCAN": -81, "HSEsol": -147}}, "meV_per_%_of_strain_under_uniaxial_stress": {"[1 0 0], [0 1 0]": {"HSE06": -66, "DD-r²SCAN": -68, "r²SCAN": -28, "HSEsol": -63}, "[1 1 0]": {"HSE06": -25, "DD-r²SCAN": -26, "r²SCAN": -26, "HSEsol": -22}}}}, {"charge": -1, "net_spin_μB": 1, "structure_in_HSE06": {"point_group_within_0.04_Å": "3m", "in_words": "One Ag has 4 N at 2.14 to 2.20 Å, and lies on a site of Ga, which in the perfect crystal has 4 neighbours at a mean 1.95 Å. The largest moments, in μB, are 0.35 on N and 0.33 on Ag.", "nearest_atoms_Å": ["Ag 0.00 0.00 0.00", "N 0.00 0.00 2.14", "N 1.81 -1.05 -0.69", "N -1.81 -1.05 -0.70", "N 0.00 2.09 -0.69"]}, "Bader_charges_and_volumes_in_HSE06": "Ag +0.61 e and 16.4 Å³", "elastic_dipole_eV": {"HSE06": [11.0, 11.0, 8.2, 0.0, 0.0, 0.0], "DD-r²SCAN": [11.5, 11.5, 8.7, 0.0, 0.0, 0.0], "HSEsol": [10.8, 10.8, 8.1, 0.0, 0.0, 0.0]}, "relaxation_volume_Å3": {"HSE06": 8.1, "DD-r²SCAN": 8.1, "HSEsol": 7.5}, "relaxation_volume_with_the_Fermi_level_at_the_conduction_band_Å3": {"HSE06": 1.9, "DD-r²SCAN": 2.0, "HSEsol": 1.7}, "slopes_of_the_formation_energy": {"meV_per_%_of_biaxial_strain": {"(0 0 1)": {"HSE06": -181, "DD-r²SCAN": -187, "HSEsol": -176}}, "meV_per_%_of_strain_under_uniaxial_stress": {"[1 0 0], [1 1 0], [0 1 0]": {"HSE06": -61, "DD-r²SCAN": -63, "HSEsol": -59}}}}, {"charge": -2, "net_spin_μB": 0, "structure_in_HSE06": {"point_group_within_0.1_Å": "3m", "in_words": "One Ag has 4 N at 2.23 to 2.26 Å, and lies on a site of Ga, which in the perfect crystal has 4 neighbours at a mean 1.95 Å. The host's other largest moves are N by 0.34 Å.", "nearest_atoms_Å": ["Ag 0.00 0.00 0.00", "N 0.00 0.00 2.23", "N 1.83 -1.05 -0.81", "N 0.00 2.11 -0.81", "N -1.83 -1.05 -0.81"]}, "Bader_charges_and_volumes_in_HSE06": "Ag +0.39 e and 17.3 Å³", "elastic_dipole_eV": {"HSE06": [10.3, 10.3, 15.9, 0.0, 0.0, 0.0], "DD-r²SCAN": [10.7, 10.7, 16.6, 0.0, 0.0, 0.0], "r²SCAN": [9.4, 9.4, 15.7, 0.0, 0.0, 0.0], "HSEsol": [9.9, 9.9, 16.1, 0.0, 0.0, 0.0]}, "relaxation_volume_Å3": {"HSE06": 9.8, "DD-r²SCAN": 9.7, "r²SCAN": 9.4, "HSEsol": 9.1}, "relaxation_volume_with_the_Fermi_level_at_the_conduction_band_Å3": {"HSE06": -2.5, "DD-r²SCAN": -2.3, "r²SCAN": -2.1, "HSEsol": -2.6}, "slopes_of_the_formation_energy": {"meV_per_%_of_biaxial_strain": {"(0 0 1)": {"HSE06": -130, "DD-r²SCAN": -133, "r²SCAN": -114, "HSEsol": -118}}, "meV_per_%_of_strain_under_uniaxial_stress": {"[1 0 0], [1 1 0], [0 1 0]": {"HSE06": -44, "DD-r²SCAN": -45, "r²SCAN": -38, "HSEsol": -40}}}}], "levels": [{"transition": "(0/-1)", "above_the_valence_band_eV": {"HSE06": 1.28, "DD-r²SCAN": 1.54, "HSEsol": 1.27}, "growth_of_its_distance_from_the_valence_band_meV_per_GPa": {"HSE06": 4, "DD-r²SCAN": 4, "HSEsol": 4}, "growth_of_its_distance_from_the_conduction_band_meV_per_GPa": {"HSE06": 34, "DD-r²SCAN": 34, "HSEsol": 32}}, {"transition": "(-1/-2)", "above_the_valence_band_eV": {"HSE06": 1.9, "DD-r²SCAN": 2.16, "HSEsol": 1.91}, "growth_of_its_distance_from_the_valence_band_meV_per_GPa": {"HSE06": 11, "DD-r²SCAN": 10, "HSEsol": 10}, "growth_of_its_distance_from_the_conduction_band_meV_per_GPa": {"HSE06": 28, "DD-r²SCAN": 27, "HSEsol": 27}}], "agreement_of_the_methods": "Each of the defect's volumes and slopes has 3 to 4 methods. Of the 16 that aren't close to zero, they agree on every sign, and their range is a median 8% of the largest size. They agree on the order of the charges' volumes.", "series_in_HSE06": {"hydrostatic_pressure": {"volume_change_%": [-1.5, 0.0, 1.5], "pressure_GPa": [3.09, 0.0, -2.88], "band_gap_eV": [3.341, 3.225, 3.11], "charge_0": {"change_in_formation_energy_meV": [138, 0, -136], "mean_distance_from_Ag_to_its_4_nearest_N_Å": [2.145, 2.158, 2.171]}, "charge_-1": {"change_in_formation_energy_meV": [151, 0, -149], "mean_distance_from_Ag_to_its_4_nearest_N_Å": [2.175, 2.188, 2.201]}, "charge_-2": {"change_in_formation_energy_meV": [182, 0, -181], "mean_distance_from_Ag_to_its_4_nearest_N_Å": [2.24, 2.253, 2.266]}, "(0/-1)_above_the_valence_band_eV": [1.297, 1.284, 1.271], "(-1/-2)_above_the_valence_band_eV": [1.936, 1.905, 1.872]}, "biaxial_strain_on_(0 0 1)": {"strain_%": [-2.0, -1.0, 0.0, 1.0, 2.0], "stress_GPa": [-9.77, -4.71, 0.0, 4.37, 8.4], "volume_change_per_unit_strain": 1.52, "band_gap_eV": [3.321, 3.282, 3.225, 3.094, 2.944], "rise_of_the_valence_top_beyond_its_mean_slope_meV": [15, 4, 0, 62, 137], "charge_0": {"change_in_formation_energy_meV": [109, 59, 0, -165, -337], "mean_distance_from_Ag_to_its_4_nearest_N_Å": [2.13, 2.144, 2.158, 2.171, 2.186]}, "charge_-1": {"change_in_formation_energy_meV": [153, 175, 0, -244, -502], "mean_distance_from_Ag_to_its_4_nearest_N_Å": [2.164, 2.175, 2.188, 2.202, 2.215]}, "charge_-2": {"change_in_formation_energy_meV": [206, 116, 0, -258, -551], "mean_distance_from_Ag_to_its_4_nearest_N_Å": [2.224, 2.238, 2.253, 2.269, 2.285]}, "(0/-1)_above_the_valence_band_eV": [1.328, 1.399, 1.284, 1.205, 1.119], "(-1/-2)_above_the_valence_band_eV": [1.958, 1.846, 1.905, 1.89, 1.856]}, "uniaxial_stress_along_[1 0 0]_unless_another_is_named": {"strain_%": [-1.0, 0.0, 1.0], "stress_GPa": [-3.15, 0.0, 3.02], "volume_change_per_unit_strain": 0.52, "band_gap_eV": [3.206, 3.225, 3.166], "rise_of_the_valence_top_beyond_its_mean_slope_meV": [39, 0, 36], "charge_0": {"direction": ["[1 1 0]", null, "[1 0 0]"], "change_in_formation_energy_meV": [22, 0, -93], "mean_distance_from_Ag_to_its_4_nearest_N_Å": [2.152, 2.158, 2.163]}, "charge_-1": {"change_in_formation_energy_meV": [7, 0, -101], "mean_distance_from_Ag_to_its_4_nearest_N_Å": [2.187, 2.188, 2.193]}, "charge_-2": {"change_in_formation_energy_meV": [-37, 0, -118], "mean_distance_from_Ag_to_its_4_nearest_N_Å": [2.248, 2.253, 2.258]}, "(0/-1)_above_the_valence_band_eV": [1.269, 1.284, 1.275], "(-1/-2)_above_the_valence_band_eV": [1.86, 1.905, 1.888]}}, "run_times": ["HSE06 relaxation and search for lower states of the perfect supercell, in the DFT code (300 atoms): 44 s on one H100.", "HSE06 relaxation and search for lower states, in the DFT code, 5 runs (300 atoms): 50 to 96 s each on one H200.", "HSE06 relaxations and searches for lower states under strain of the perfect supercell, in the DFT code, 4 runs (300 atoms): 83 to 145 s each on one H200.", "HSE06 relaxations and searches for lower states under strain, in the DFT code, 3 runs (300 atoms): 321 to 489 s each on one H200.", "DD-r²SCAN relaxation and search for lower states of the perfect supercell, in the DFT code (300 atoms): 58 s on one H200.", "DD-r²SCAN relaxation and search for lower states, in the DFT code, 3 runs (300 atoms): 65 to 137 s each on one H200.", "r²SCAN relaxation and search for lower states of the perfect supercell, in the DFT code (300 atoms): 103 s on 32 vCPUs (AMD EPYC).", "r²SCAN relaxation and search for lower states, in the DFT code, 3 runs (300 atoms): 164 to 1,791 s each on 32 vCPUs (Intel Xeon).", "HSEsol relaxation and search for lower states of the perfect supercell, in the DFT code (300 atoms): 53 s on one H200.", "HSEsol relaxation and search for lower states, in the DFT code, 3 runs (300 atoms): 62 to 109 s each on one H200."]}